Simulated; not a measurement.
{"series": "Local modes of Mg_In–N_O in bixbyite In₂O₃, by charge", "what_changes": "the charge", "about": "These values are gathered from the members' own records, and the series may have further members that aren't given here. A pair of members is compared in the methods that have both. The methods disagree on it if two put it in opposite orders, each by more than any stated margin, and it's otherwise too close to tell if one is within that margin. Signs are counted likewise. A percentage is null where the mean size is within the margin. Agreement between methods doesn't show that they're right.", "quantities": [{"quantity": "the harmonic wavenumber of the highest local vibrational mode of the defect's light atoms and their neighbours, in cm⁻¹", "methods_and_checks": ["Plane-wave PAW DFT in VASP, by finite displacements, in cells of 64 to 224 sites. Each method relaxes the defect itself, on one fixed lattice. A mode counts as local only outside the host's phonon bands, so a defect with none may still vibrate faster than one whose mode lies in a gap between them. Another method's value is for the mode that is highest in r²SCAN, though it may not be that method's own highest. It's r²SCAN's value times their ratio, which may be from a smaller cell or fewer k-points. A small v is a vacancy. For modes of heavier atoms, r²SCAN passed a check against 45 measured lines in semiconductors, with none in an oxide. It found no mode for one. Its harmonic values of the rest were 2.0% off on average and 9% at worst, and its changes between defects in one host were 8% off, with the right sign in 269 of the 270 that were over 3%. HSE06 was about 2% off, and PBEsol and RPBE 3 to 4% too low."], "members": [{"member": "+1", "note": "In r²SCAN it lies 61% above the host's phonon bands. The light atom with the largest share is N (56%), which is nearest to O at 1.38 Å and Mg at 2.29 Å.", "r²SCAN": 1009.0, "HSE06": 1109.0, "PBEsol": 1028.0, "RPBE": 993.0}, {"member": "+2", "note": "In r²SCAN it lies 123% above the host's phonon bands. The light atom with the largest share is N (54%), which is nearest to O at 1.26 Å and Mg at 2.30 Å.", "r²SCAN": 1401.0, "HSE06": 1515.0, "PBEsol": 1386.0, "RPBE": 1356.0}], "agreement": {"margin": 10.0, "all methods": {"on_each_member's_sign": {"agree": 2, "disagree": 0}, "on_each_pair's_order": {"agree": 1, "disagree": 0}}, "HSE06 against r²SCAN": {"on_each_member's_sign": {"agree": 2, "disagree": 0}, "on_each_pair's_order": {"agree": 1, "disagree": 0}, "mean_difference": 107.0, "mean_absolute_difference_as_percent_of_the_mean_size": 8.9, "mean_absolute_difference_in_changes_between_members_as_percent_of_their_mean_size": 3.6}, "PBEsol against r²SCAN": {"on_each_member's_sign": {"agree": 2, "disagree": 0}, "on_each_pair's_order": {"agree": 1, "disagree": 0}, "mean_difference": 2.0, "mean_absolute_difference_as_percent_of_the_mean_size": 1.4, "mean_absolute_difference_in_changes_between_members_as_percent_of_their_mean_size": 8.7}, "RPBE against r²SCAN": {"on_each_member's_sign": {"agree": 2, "disagree": 0}, "on_each_pair's_order": {"agree": 1, "disagree": 0}, "mean_difference": -30.5, "mean_absolute_difference_as_percent_of_the_mean_size": 2.5, "mean_absolute_difference_in_changes_between_members_as_percent_of_their_mean_size": 7.4}}}]}